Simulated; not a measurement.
{"formula": "SrSc4", "space_group": "I4/mmm", "property": "plasma frequency and Fermi velocity", "method": {"name": "r²SCAN", "program": "The DFT code and BoltzTraP2 26.3.1", "known_error": "In our tests on 28 metals, its plasma frequencies missed the measured ones by 13% in the median and were mostly too high, most of all in the magnets Fe and FeSn, at 1.7 and 2.6 times the measured."}, "notes": ["BoltzTraP2 interpolated the bands from 497 irreducible k-points. The sums over the Fermi surface are at 300 K, without spin–orbit coupling. The plasma frequency is Drude's, unscreened. All electrons are taken to have one mean free path λ, which isn't calculated. Correlations that make electrons heavier are left out.", "These are the figures of the magnetic order that is given, and can change much with that order.", "The remaining notes are on the crystal's structure and ground state.", "r²SCAN can give a metal moments that are too large, or that the real one lacks, and can choose the wrong order."], "caution": "The crystal's structure or ground state is in some doubt; see the notes after the results.", "values": {"plasma_frequency_eV": 1.79, "rms_fermi_velocity_1e5_m_per_s": 2.89, "resistivity_times_mean_free_path_1e-16_ohm_m2": 46.1, "lowest_plasma_frequency_eV": 0.36, "highest_plasma_frequency_eV": 2.18, "resistivity_times_mean_free_path_along_best_axis_1e-16_ohm_m2": 31.1, "resistivity_times_mean_free_path_along_worst_axis_1e-16_ohm_m2": null}, "structure": {"cell": {"a": 3.534, "c": 23.735}, "sites": [["Sc", "4e", 0, 0, 0.2081], ["Sc", "4e", 0, 0, 0.3747], ["Sr", "2a", 0, 0, 0]], "relaxed_in": "r²SCAN", "starting_structure": "a guess, made by putting other elements into a known structure and scaling its cell"}, "ground_state": {"method": "r²SCAN", "program": "dft", "energy_above_hull_meV_per_atom": 170, "magnetic_order": "antiferromagnetic"}, "notes_on_the_results": {"notes": ["The plasma frequency is 2.18 eV in the ab plane and 0.36 along c, with a root mean square of 1.79. On their own k-mesh, these sums have 0.44 states per eV and atom at the Fermi level.", "The resistivity times λ is 31.1 × 10⁻¹⁶ Ω m² in the ab plane and 1300 along c, with a harmonic mean of 46.1. A product of over 999 isn't given as a value, since it is only rough, and the k-mesh's noise can make it far too low.", "The remaining notes are on the crystal's structure and ground state.", "The crystal's relaxation moved far from the starting structure."]}, "run_times": {"this_property": ["r²SCAN single point with band energies, 7 runs (10 atoms, 288 k-points, spin-polarised): from 19 s (bands at 42 k-points) to 42 s (bands at 497 k-points) on 16 vCPUs, summing to 3.8 min.", "BoltzTraP2, band interpolation and Boltzmann transport, 4 runs (10 atoms, 22 bands): from 5 s (42 irreducible k-points) to 7 s (497 irreducible k-points) on 4 vCPUs (Intel Xeon), summing to 22 s.", "Together these used 62 vCPU-minutes."]}}